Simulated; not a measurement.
{"formula": "BiSbO3", "space_group": "Pnnm", "property": "orbital make-up of the electronic states", "method": {"name": "r²SCAN+rVV10, with Löwdin's projections of the states", "program": "our DFT code", "known_error": "In our tests on 61 crystals, our DFT code and VASP agreed within 0.05 eV on a centre and 1 point on a share nine times in ten, but another choice of orbitals often changes a share by 10 to 60% of itself, and typically moves a centre by 0.1 eV, or by 0.3 for an early metal's d and 0.7 for a metal's p."}, "notes": ["Our DFT code projects the states on free atoms' orbitals, made orthogonal by Löwdin's method, and our own script averages over energy, so counts and shares are approximate.", "A shell's centre is the mean energy of the middle 80% of its filled states, over all its element's atoms, and its marks are the means around their 10% and 90% points. Its count includes its share of the bonds, so a formally empty shell has one too.", "What a shell has below the lowest energy that is counted, as in the 2s bands of N, O and F, is left out, so its count can be short.", "Energies are from the valence-band top, and states are counted down to −12 eV, or −17 for Bi 6s and Sb 5s. A shell may have gaps between its marks, so its centre is a mean and needn't be a level. Weight in a distant band can pull a mark far out, and the centre too.", "The shares of the highest filled and the lowest empty state are means over any states that are degenerate with them. Those within 0.3 eV can differ, since a flatter band nearby can outweigh that state.", "The rest of the states lies in shells that aren't named, such as most elements' outer s, or in no orbital, as between the atoms.", "These states are calculated without spin–orbit coupling, which would split Bi 6p and Sb 5p.", "The remaining notes are on the crystal's structure and ground state.", "Without spin–orbit coupling, a wide gap in r²SCAN+rVV10 of an oxide of Bi is typically within about 10% of the measured edge of absorption.", "With spin–orbit coupling a gap in r²SCAN+rVV10 is usually too narrow, so it needn't be nearer the real one than the gap without."], "caution": "The crystal's structure or ground state is in some doubt; see the notes after the results.", "structure": {"cell": {"a": 5.78, "b": 14.2, "c": 4.263}, "sites": [["Bi", "4g", 0.237, 0.0923, 0], ["Sb", "4g", 0.1883, 0.3554, 0], ["O", "4g", 0.0896, 0.2257, 0], ["O", "4g", 0.1383, 0.5984, 0], ["O", "4g", 0.4032, 0.8751, 0]], "relaxed_in": "r²SCAN+rVV10", "starting_structure": "a guess, made by putting other elements into another crystal's structure, and relaxing or resizing it with learned potentials"}, "values": {"filled_shells": {"Bi 6s": {"electrons_per_atom": 1.6, "centre_eV": -8.26, "lower_mark_eV": -10.1, "upper_mark_eV": -1.4}, "Bi 6p": {"electrons_per_atom": 1.5, "centre_eV": -3.36, "lower_mark_eV": -5.6, "upper_mark_eV": -0.9}, "Sb 5s": {"electrons_per_atom": 1.5, "centre_eV": -5.77, "lower_mark_eV": -9.2, "upper_mark_eV": -0.3}, "Sb 5p": {"electrons_per_atom": 1.6, "centre_eV": -3.02, "lower_mark_eV": -5.3, "upper_mark_eV": -0.3}, "O 2p": {"electrons_per_atom": 5.0, "centre_eV": -2.57, "lower_mark_eV": -6.2, "upper_mark_eV": -0.8}}, "shares_within_0.3_eV_of_the_valence_band_top_percent": {"O 2p": 61, "Sb 5p": 16, "Sb 5s": 14, "Bi 6p": 3, "Bi 6s": 3, "the rest": 3}, "shares_within_0.3_eV_of_the_conduction_band_bottom_percent": {"Bi 6p": 41, "Sb 5p": 22, "O 2p": 13, "Sb 5s": 3, "Bi 6s": 1, "the rest": 20}, "shares_of_the_highest_filled_state_percent": {"O 2p": 64, "Sb 5s": 16, "Sb 5p": 13, "Bi 6s": 3, "Bi 6p": 2, "the rest": 2}, "shares_of_the_lowest_empty_state_percent": {"Bi 6p": 40, "Sb 5p": 24, "O 2p": 12, "Sb 5s": 2, "Bi 6s": 1, "the rest": 21}}, "ground_state": {"method": "r²SCAN+rVV10", "program": "our DFT code", "energy_above_hull_meV_per_atom": 89, "magnetic_order": "none"}, "notes_on_the_results": {"notes": ["The remaining notes are on the crystal's structure and ground state.", "The crystal's relaxation began in space group P2_1/c with 20 atoms in the primitive cell, and ended within 0.03 Å of the higher symmetry of space group Pnnm.", "Learned potentials relaxed some other structures of this formula and put them higher, and DFT didn't calculate them, so one may still be lower."]}, "run_times": {"this_property": ["Our DFT code, r²SCAN+rVV10 single point with density of states (20 atoms, 90 k-points, 520-point k-mesh for the density of states): 64 s on 16 vCPUs (AMD EPYC)."]}}